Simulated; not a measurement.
{"material": "F-43m BeSe(110) on Ima2 Ca₂Al₂O₅(010)", "family": "junctions of semiconductors and insulators", "design": {"substrate": "Ca2Al2O5", "film": "BeSe", "fit": 1}, "method": "One abrupt interface between two stoichiometric slabs in vacuum, at 0 K, with the film strained to the substrate. Indices are on the axes of each space group's standard setting. Each crystal was relaxed beforehand in r²SCAN+rVV10 in VASP. The learned potential PET-MAD ranked its faces and endings, and with D3 chose the arrangement, and but for magnetic metals and some other magnets set the film's thinning and inner displacements and each slab's far face, which DFT holds as they are. r²SCAN+rVV10 in our DFT code (PAW, 480 eV, dipole correction) relaxed up to 6 Å on each side of the interface, and the same atoms of each slab alone, for up to three pairs of endings. The values are those of the pair with the highest work of separation less the cost of its two cuts, which is the potential's less what the bare slabs gain in DFT. Band edges are those of the unstrained bulk crystals in HSE06, plus any spin–orbit shift from r²SCAN in VASP, lined up by the atoms' potentials in each slab's middle, and followed to the interface along any field there.", "check_against_measurements": {"summary": "The valence offsets were compared with published measurements on 103 pairs, whatever face was measured, and the conduction offsets on 40, many of them derived from measured gaps. They were 0.91 and 0.93 eV off (root mean square). Half of the valence offsets were within 0.38 eV, but 19 missed by over 1 eV, and the worst by 3.9 eV. Sorted afterwards, those with a face that is said to be made neutral by a partly filled plane, or with a warning of a field, did no better than predicting no change, and those with a gap of over 6 eV were about 1.2 eV off. The work and the dipole are unchecked. About a fifth of the library was added after this comparison: most of its magnets, ordered alloys and semimetals, every crystal of over 24 atoms, and those with Pr, Nd or a noble gas.", "properties": {"valence offset": {"bar": "missed, with a mean error in a change of 0.92 eV, against a bar of 0.35 and 1.76 for predicting no change", "least_change_taken_as_resolved": "0.95 eV"}, "conduction offset": {"bar": "missed, with a mean error in a change of 0.70 eV, against a bar of 0.35 and 1.42 for predicting no change", "least_change_taken_as_resolved": "0.95 eV"}}}, "known_limit": "Our DFT code often warns that a k-mesh, which is shifted off Γ, lacks the crystal's symmetry. For 107 bulk crystals with that warning, the HSE06 gaps were within 0.1 eV of VASP's. Its effect on the slabs is untested.", "warnings": ["Nothing tests how far the two crystals would react in time, or whether this interface could be grown. Other faces, endings or oxygen contents can give very different values."], "caution": "Some of these results are doubtful; see the notes after them.", "substrate": {"formula": "Ca2Al2O5", "space_group": "Ima2", "lattice_lengths_A": [14.377, 5.391, 5.214], "face": "(010)", "cells_in_the_ending": 1, "outer_planes_before_relaxing": "O₂, O at 0.6 Å, Ca₂AlO₂ at 1.1 Å, Ca₂Al₂O₂ at 1.5 Å (the cut goes through a plane of O₄, and leaves it partly filled, with O₂)", "on_the_relaxed_bare_face": "each element's outermost atom lies at a depth of 0.0 Å for O, 0.7 Å for Al and 0.8 Å for Ca", "hse06_gap_eV": 5.29, "r2scan_rvv10_gap_without_spin_orbit_coupling_eV": 4.25, "spin_orbit_coupling_included": false, "bare_ionisation_energy_eV": 7.15, "bare_electron_affinity_eV": 1.86}, "film": {"formula": "BeSe", "space_group": "F-43m", "lattice_lengths_A": [5.156, 5.156, 5.156], "face": "(110)", "cells_in_the_ending": 1, "outer_planes_before_relaxing": "BeSe, BeSe at 1.8 Å", "on_the_relaxed_bare_face": "each element's outermost atom lies at a depth of 0.0 Å for Se and 0.5 Å for Be", "note": "The lattice lengths are the unstrained crystal's, and the bare levels the strained film's.", "hse06_gap_eV": 3.34, "r2scan_rvv10_gap_without_spin_orbit_coupling_eV": 3.06, "spin_orbit_coupling_included": true, "bare_ionisation_energy_eV": 6.38, "bare_electron_affinity_eV": 3.04}, "fit": "4 cells of BeSe(110) on 1 of Ca₂Al₂O₅(010), with [001] along [001], in 75.0 Å² and 206 atoms; the film is strained by +1.1% and −1.4% in the plane and −0.1% along its normal", "values": {"valence_offset_eV": 2.19, "conduction_offset_eV": 0.24, "work_of_separation_J_per_m2": 1.67, "shortest_distance_across_A": 1.5, "interface_dipole_eV": 1.42, "alignment": "staggered (type II), with the lower conduction edge in Ca₂Al₂O₅ and the higher valence edge in BeSe"}, "standard_errors": {}, "definitions": {"valence_offset_eV": "The film's valence edge less the substrate's.", "conduction_offset_eV": "The film's conduction edge less the substrate's.", "work_of_separation_J_per_m2": "The energy to part the interface into two relaxed slabs, with the film still strained.", "shortest_distance_across_A": "The shortest distance between an atom of the substrate and one of the film.", "interface_dipole_eV": "How far joining raises the film's levels against the substrate's, from where a common vacuum level puts them."}, "search": ["the learned potential PET-MAD, with D3's dispersion, relaxed 32 placings, and has a work of separation of 1.76 J/m² for this one", "Ca₂Al₂O₅ ends, before relaxing and in one cell of its face, in O₂, O at 0.6 Å, Ca₂AlO₂ at 1.1 Å, Ca₂Al₂O₂ at 1.5 Å (the cut goes through a plane of O₄, and leaves it partly filled, with O₂)", "BeSe ends, before relaxing and in one cell of its face, in BeSe, BeSe at 1.8 Å"], "other_endings": [], "bonding": "shortest distance across 1.50 Å (Be–O, the film's atom first); contacts within 1.17 times their covalent radii and 0.7 Å of both atoms' shortest: Be–O 5.3 per nm² at 1.50–1.62 Å, Se–Al 1.3 per nm² at 2.37 Å, Se–Ca 8.0 per nm² at 2.83–3.29 Å", "structure": {"cell_A": [[5.214, 0.0, 0.0], [0.0, 14.377, 0.0], [0.0, 0.0, 50.4]], "symbols": "O O O Al O O Ca Ca Al Al Ca Ca O O Al O O O O O O Al O O Ca Ca Al Al Ca Ca O O Al O O O O O O Al O O Ca Ca Al Al Ca Ca O O Al O O O O O O Al O O Ca Ca Al Al Ca Ca O O Al O O O O O O Al O O Ca Ca Al Al Ca Ca O O Al O O O O O O Al O O Ca Ca Al Al Ca Ca O O Al O O O O O O Al O O Ca Ca Al Al Ca Ca O O Al O O O Be Se Be Se Be Se Be Se Be Se Be Se Be Se Be Se Be Se Be Se Be Se Be Se Be Se Be Se Be Se Be Se Be Se Be Se Be Se Be Se Be Se Be Se Be Se Be Se Be Se Be Se Be Se Be Se Be Se Be Se Be Se Be Se Be Se Be Se Be Se Be Se Be Se Be Se Be Se Be Se", "substrate_atoms": 126, "positions_from_the_learned_potential_A": [[1.18, 7.24, 7.21], [1.18, 14.33, 7.21], [0.65, 10.78, 7.56], [2.28, 10.78, 7.99], [2.86, 2.01, 7.96], [2.86, 5.18, 7.95], [5.21, 1.57, 8.08], [5.21, 5.62, 8.07], [2.47, 0.21, 8.38], [2.47, 6.98, 8.38], [5.21, 12.74, 8.3], [5.21, 8.82, 8.3], [2.88, 12.31, 8.48], [2.88, 9.24, 8.48], [2.48, 3.6, 8.61], [0.7, 3.6, 8.96], [1.39, 6.95, 9.78], [1.39, 0.23, 9.78], [3.99, 0.14, 9.48], [3.99, 7.04, 9.48], [3.28, 3.6, 10.2], [5.03, 3.6, 10.54], [0.16, 9.21, 10.65], [0.16, 12.36, 10.65], [2.64, 8.73, 10.79], [2.64, 12.84, 10.79], [0.06, 7.2, 10.97], [0.06, 14.37, 10.97], [2.65, 5.6, 11.14], [2.65, 1.59, 11.14], [0.1, 5.14, 11.29], [0.1, 2.05, 11.28], [5.03, 10.78, 11.34], [3.26, 10.78, 11.69], [3.93, 14.23, 12.26], [3.93, 7.34, 12.26], [1.33, 7.34, 12.37], [1.33, 14.23, 12.37], [0.65, 10.78, 12.93], [2.4, 10.78, 13.26], [2.73, 2.03, 13.36], [2.73, 5.16, 13.36], [0.02, 1.54, 13.53], [0.02, 5.64, 13.53], [2.66, 14.38, 13.66], [2.66, 7.19, 13.66], [0.02, 12.83, 13.79], [0.02, 8.73, 13.79], [2.73, 12.35, 13.96], [2.73, 9.22, 13.96], [2.4, 3.59, 14.06], [0.65, 3.59, 14.39], [1.35, 7.04, 14.99], [1.35, 0.15, 14.99], [3.95, 0.15, 15.02], [3.95, 7.04, 15.02], [3.25, 3.59, 15.62], [5.01, 3.59, 15.95], [0.13, 9.22, 16.06], [0.13, 12.35, 16.06], [2.62, 8.73, 16.23], [2.62, 12.83, 16.23], [0.05, 7.19, 16.36], [0.05, 14.38, 16.36], [2.62, 5.64, 16.48], [2.62, 1.54, 16.48], [0.13, 5.16, 16.65], [0.13, 2.03, 16.65], [5.01, 10.78, 16.76], [3.25, 10.78, 17.09], [3.95, 14.23, 17.69], [3.95, 7.33, 17.69], [1.35, 7.33, 17.72], [1.35, 14.23, 17.72], [0.65, 10.78, 18.32], [2.4, 10.78, 18.65], [2.73, 2.03, 18.76], [2.73, 5.16, 18.76], [0.02, 1.54, 18.92], [0.02, 5.64, 18.92], [2.66, 14.38, 19.05], [2.66, 7.19, 19.05], [0.02, 12.83, 19.18], [0.02, 8.73, 19.18], [2.73, 12.35, 19.35], [2.73, 9.22, 19.35], [2.4, 3.59, 19.45], [0.65, 3.59, 19.78], [1.33, 7.07, 20.35], [1.32, 0.11, 20.35], [3.93, 0.12, 20.46], [3.93, 7.07, 20.45], [3.29, 3.61, 20.98], [5.03, 3.59, 21.38], [0.1, 9.24, 21.42], [0.1, 12.31, 21.47], [2.64, 8.79, 21.59], [2.65, 12.77, 21.62], [0.06, 7.23, 21.76], [0.06, 0.0, 21.78], [2.59, 5.63, 21.74], [2.57, 1.59, 21.66], [0.14, 5.21, 21.98], [0.15, 1.98, 21.99], [5.02, 10.76, 22.24], [3.29, 10.76, 22.73], [4.08, 14.1, 23.27], [4.06, 7.49, 23.22], [1.42, 7.37, 23.0], [1.44, 14.21, 23.01], [0.69, 10.71, 23.75], [2.39, 10.7, 24.26], [3.02, 2.11, 23.81], [3.0, 5.2, 23.96], [0.02, 1.75, 24.46], [0.02, 5.48, 24.31], [2.68, 0.34, 24.17], [2.65, 7.04, 24.25], [0.26, 12.85, 24.79], [0.18, 8.66, 24.81], [2.45, 12.21, 25.14], [2.53, 9.09, 25.04], [2.59, 3.62, 24.66], [0.9, 3.63, 24.71], [1.47, 6.72, 25.56], [1.67, 0.6, 25.57], [0.45, 3.42, 42.64], [1.47, 1.62, 43.19], [2.68, 1.62, 41.32], [3.99, 3.42, 41.26], [0.09, 3.42, 39.43], [1.4, 1.62, 39.45], [2.69, 1.62, 37.63], [4.0, 3.42, 37.63], [0.08, 3.42, 35.81], [1.39, 1.63, 35.81], [2.69, 1.62, 33.99], [4.0, 3.42, 33.99], [0.08, 3.42, 32.17], [1.39, 1.63, 32.17], [2.67, 1.63, 30.36], [3.97, 3.43, 30.34], [5.14, 3.37, 28.42], [1.29, 1.61, 28.61], [2.43, 1.21, 26.78], [3.68, 3.21, 26.71], [0.45, 7.01, 42.64], [1.47, 5.21, 43.19], [2.68, 5.22, 41.32], [3.99, 7.01, 41.26], [0.09, 7.02, 39.43], [1.4, 5.22, 39.45], [2.69, 5.22, 37.63], [4.0, 7.02, 37.63], [0.08, 7.02, 35.81], [1.39, 5.22, 35.81], [2.69, 5.22, 33.99], [4.0, 7.02, 33.99], [0.08, 7.02, 32.17], [1.39, 5.22, 32.17], [2.66, 5.21, 30.33], [3.97, 7.03, 30.38], [0.09, 7.07, 28.65], [1.26, 5.21, 28.54], [2.08, 6.19, 26.81], [4.03, 7.03, 26.82], [0.45, 10.61, 42.64], [1.47, 8.81, 43.19], [2.68, 8.81, 41.32], [3.99, 10.61, 41.26], [0.09, 10.61, 39.43], [1.4, 8.81, 39.45], [2.69, 8.81, 37.63], [4.0, 10.61, 37.63], [0.08, 10.61, 35.81], [1.39, 8.81, 35.81], [2.69, 8.81, 33.99], [4.0, 10.61, 33.99], [0.08, 10.61, 32.17], [1.39, 8.81, 32.17], [2.71, 8.83, 30.35], [4.03, 10.61, 30.38], [0.23, 10.62, 28.66], [1.49, 8.83, 28.48], [2.94, 8.98, 26.58], [4.34, 10.64, 26.81], [0.45, 14.2, 42.64], [1.47, 12.4, 43.19], [2.68, 12.41, 41.32], [3.99, 14.2, 41.26], [0.09, 14.2, 39.43], [1.4, 12.41, 39.45], [2.69, 12.41, 37.63], [4.0, 14.21, 37.63], [0.08, 14.2, 35.81], [1.39, 12.41, 35.81], [2.69, 12.41, 33.99], [4.0, 14.21, 33.99], [0.08, 14.2, 32.17], [1.39, 12.41, 32.17], [2.72, 12.4, 30.36], [3.99, 14.2, 30.4], [0.14, 14.14, 28.66], [1.51, 12.39, 28.51], [2.93, 12.35, 26.62], [4.1, 14.17, 26.88]], "relaxed_positions_A": [[1.18, 7.24, 7.21], [1.18, 14.33, 7.21], [0.65, 10.78, 7.56], [2.28, 10.78, 7.99], [2.86, 2.01, 7.96], [2.86, 5.18, 7.95], [5.21, 1.57, 8.08], [5.21, 5.62, 8.07], [2.47, 0.21, 8.38], [2.47, 6.98, 8.38], [5.21, 12.74, 8.3], [5.21, 8.82, 8.3], [2.88, 12.31, 8.48], [2.88, 9.24, 8.48], [2.48, 3.6, 8.61], [0.7, 3.6, 8.96], [1.39, 6.95, 9.78], [1.39, 0.23, 9.78], [3.99, 0.14, 9.48], [3.99, 7.04, 9.48], [3.28, 3.6, 10.2], [5.03, 3.6, 10.54], [0.16, 9.21, 10.65], [0.16, 12.36, 10.65], [2.64, 8.73, 10.79], [2.64, 12.84, 10.79], [0.06, 7.2, 10.97], [0.06, 14.37, 10.97], [2.65, 5.6, 11.14], [2.65, 1.59, 11.14], [0.1, 5.14, 11.29], [0.1, 2.05, 11.28], [5.03, 10.78, 11.34], [3.26, 10.78, 11.69], [3.93, 14.23, 12.26], [3.93, 7.34, 12.26], [1.33, 7.34, 12.37], [1.33, 14.23, 12.37], [0.65, 10.78, 12.93], [2.4, 10.78, 13.26], [2.73, 2.03, 13.36], [2.73, 5.16, 13.36], [0.02, 1.54, 13.53], [0.02, 5.64, 13.53], [2.66, 14.38, 13.66], [2.66, 7.19, 13.66], [0.02, 12.83, 13.79], [0.02, 8.73, 13.79], [2.73, 12.35, 13.96], [2.73, 9.22, 13.96], [2.4, 3.59, 14.06], [0.65, 3.59, 14.39], [1.35, 7.04, 14.99], [1.35, 0.15, 14.99], [3.95, 0.15, 15.02], [3.95, 7.04, 15.02], [3.25, 3.59, 15.62], [5.01, 3.59, 15.95], [0.13, 9.22, 16.06], [0.13, 12.35, 16.06], [2.62, 8.73, 16.23], [2.62, 12.83, 16.23], [0.05, 7.19, 16.36], [0.05, 14.38, 16.36], [2.62, 5.64, 16.48], [2.62, 1.54, 16.48], [0.13, 5.16, 16.65], [0.13, 2.03, 16.65], [5.01, 10.78, 16.76], [3.25, 10.78, 17.09], [3.95, 14.23, 17.69], [3.95, 7.33, 17.69], [1.35, 7.33, 17.72], [1.35, 14.23, 17.72], [0.65, 10.78, 18.32], [2.4, 10.78, 18.65], [2.73, 2.03, 18.76], [2.73, 5.16, 18.76], [0.02, 1.54, 18.92], [0.02, 5.64, 18.92], [2.66, 14.38, 19.05], [2.66, 7.19, 19.05], [0.02, 12.83, 19.18], [0.02, 8.73, 19.18], [2.73, 12.35, 19.35], [2.73, 9.22, 19.35], [2.4, 3.59, 19.45], [0.65, 3.59, 19.78], [1.33, 7.07, 20.34], [1.32, 0.11, 20.34], [3.93, 0.12, 20.46], [3.93, 7.07, 20.45], [3.28, 3.61, 20.98], [5.03, 3.59, 21.38], [0.1, 9.24, 21.41], [0.1, 12.31, 21.46], [2.64, 8.79, 21.6], [2.66, 12.76, 21.63], [0.06, 7.23, 21.76], [0.06, 0.0, 21.78], [2.6, 5.63, 21.75], [2.56, 1.59, 21.67], [0.13, 5.21, 21.97], [0.15, 1.98, 21.98], [5.03, 10.76, 22.24], [3.29, 10.76, 22.73], [4.08, 14.09, 23.26], [4.06, 7.5, 23.22], [1.42, 7.37, 22.99], [1.45, 14.2, 23.0], [0.7, 10.71, 23.75], [2.4, 10.7, 24.26], [3.02, 2.1, 23.81], [3.0, 5.21, 23.96], [0.02, 1.74, 24.47], [0.02, 5.49, 24.32], [2.67, 0.33, 24.17], [2.64, 7.05, 24.25], [0.26, 12.85, 24.78], [0.18, 8.66, 24.8], [2.44, 12.21, 25.14], [2.52, 9.08, 25.03], [2.58, 3.62, 24.64], [0.9, 3.63, 24.65], [1.47, 6.71, 25.56], [1.66, 0.6, 25.57], [0.46, 3.42, 42.66], [1.48, 1.62, 43.22], [2.69, 1.62, 41.34], [4.0, 3.42, 41.28], [0.1, 3.42, 39.46], [1.41, 1.63, 39.48], [2.7, 1.63, 37.66], [4.01, 3.42, 37.66], [0.09, 3.42, 35.84], [1.4, 1.63, 35.84], [2.7, 1.63, 34.02], [4.01, 3.42, 34.02], [0.09, 3.42, 32.2], [1.4, 1.63, 32.2], [2.67, 1.63, 30.38], [3.97, 3.43, 30.35], [5.15, 3.39, 28.44], [1.29, 1.61, 28.63], [2.42, 1.21, 26.78], [3.68, 3.23, 26.71], [0.46, 7.01, 42.66], [1.48, 5.22, 43.22], [2.69, 5.22, 41.34], [4.0, 7.02, 41.28], [0.1, 7.02, 39.46], [1.41, 5.22, 39.48], [2.7, 5.22, 37.66], [4.01, 7.02, 37.66], [0.09, 7.02, 35.84], [1.4, 5.22, 35.84], [2.7, 5.22, 34.02], [4.01, 7.02, 34.02], [0.09, 7.02, 32.2], [1.4, 5.22, 32.2], [2.67, 5.21, 30.35], [3.98, 7.03, 30.4], [0.09, 7.07, 28.66], [1.27, 5.22, 28.56], [2.08, 6.19, 26.82], [4.04, 7.03, 26.82], [0.46, 10.61, 42.66], [1.48, 8.81, 43.22], [2.69, 8.81, 41.34], [4.0, 10.61, 41.28], [0.1, 10.61, 39.46], [1.41, 8.81, 39.48], [2.7, 8.81, 37.66], [4.01, 10.61, 37.66], [0.09, 10.61, 35.84], [1.4, 8.82, 35.84], [2.7, 8.81, 34.02], [4.01, 10.61, 34.02], [0.09, 10.61, 32.2], [1.4, 8.82, 32.2], [2.72, 8.83, 30.38], [4.04, 10.61, 30.39], [0.23, 10.63, 28.67], [1.49, 8.83, 28.5], [2.93, 8.97, 26.59], [4.35, 10.64, 26.8], [0.46, 14.2, 42.66], [1.48, 12.41, 43.22], [2.69, 12.41, 41.34], [4.0, 14.2, 41.28], [0.1, 14.21, 39.46], [1.41, 12.41, 39.48], [2.7, 12.41, 37.66], [4.01, 14.21, 37.66], [0.09, 14.21, 35.84], [1.4, 12.41, 35.84], [2.7, 12.41, 34.02], [4.01, 14.21, 34.02], [0.09, 14.21, 32.2], [1.4, 12.41, 32.2], [2.73, 12.4, 30.39], [4.0, 14.2, 30.41], [0.14, 14.15, 28.66], [1.52, 12.4, 28.53], [2.92, 12.34, 26.62], [4.1, 14.17, 26.87]], "largest_force_eV_per_A": 0.068}, "notes_on_the_results": {"warnings": ["Ca₂Al₂O₅'s bare levels, and so the dipole, are those of its partly filled plane, and may be far from a real surface's. So may the line-up, where the crystals hardly bond."]}, "run_times": ["structure search with the learned potential PET-MAD and D3 (206 atoms): 639 s on 16 vCPUs (AMD EPYC).", "r²SCAN+rVV10 potentials and edges of a bulk crystal in our DFT code, 2 runs (2 to 18 atoms): 5 to 8 s each on 16 vCPUs (AMD EPYC, Intel Xeon).", "HSE06 band edges of a bulk crystal in our DFT code, 2 runs (2 to 18 atoms): 9 to 14 s each on 16 vCPUs (AMD EPYC).", "r²SCAN+rVV10 relaxation of a slab in our DFT code, 3 runs (80 to 206 atoms): 76 to 488 s each on 16 vCPUs (AMD EPYC, Intel Xeon).", "r²SCAN+rVV10 single point of a slab in our DFT code, 3 runs (80 to 206 atoms): 52 to 205 s each on 16 vCPUs (AMD EPYC)."]}